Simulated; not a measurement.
{"formula": "Cs2CeP2S7", "space_group": "C2", "property": "Bader charges", "method": {"name": "r²SCAN+rVV10, with Bader's analysis of the density", "program": "our DFT code", "known_error": "In our tests on over 100 crystals, our DFT code's and VASP's mean charges of an element differed by 0.01 e in the median, and by about 0.3 e at most, in perchlorates, where our DFT code's match a calculation with all the electrons."}, "notes": ["Sites are numbered by element in the order of the structure's list, and are given only where an element's atoms differ by 0.05 e or more.", "A Bader charge is not an oxidation state: in a salt it's usually smaller, and in an alloy it also counts how the atoms share the space.", "Our own script averages the atoms' charges, and gives any maximum of the density on a bond between two like atoms of a non-metal or metalloid to those atoms.", "The remaining notes are on the crystal's structure and ground state.", "r²SCAN leaves the 4f electron of trivalent Ce at the Fermi level, which can make an insulator a metal. A partly filled 4f shell has several states in r²SCAN, and a calculation can end in one that is up to 0.1 eV per atom above the lowest.", "r²SCAN+rVV10 can choose the wrong magnetic order, or give one to a crystal that really has none."], "caution": "The crystal's structure or ground state is in some doubt; see the notes after the results.", "structure": {"cell": {"a": 22.886, "b": 6.891, "c": 9.151, "beta": 101.02}, "sites": [["Cs", "4c", 0.0252, -0.0027, 0.2498], ["Cs", "4c", 0.1979, 1, 0.8659], ["Ce", "4c", 0.1567, 0.515, 0.4513], ["P", "4c", 0.0303, 0.4969, 0.6102], ["P", "4c", 0.2028, 0.9749, 0.2831], ["S", "4c", 0.023, 0.4968, 0.2393], ["S", "4c", 0.0803, 0.7407, 0.6051], ["S", "4c", 0.0818, 0.2585, 0.6006], ["S", "4c", 0.1576, 0.224, 0.2141], ["S", "4c", 0.1574, 0.7423, 0.1785], ["S", "4c", 0.214, 0.4925, 0.7636], ["S", "4c", 0.2123, 0.9237, 0.508]], "relaxed_in": "r²SCAN+rVV10", "starting_structure": "a guess, made by putting other elements into another crystal's structure, and relaxing or resizing it with learned potentials"}, "values": {"mean_charges_e": {"Cs": 0.83, "Ce": 1.93, "P": 1.49, "S": -0.94}, "charges_of_unlike_sites_e": {"P1": 1.37, "P2": 1.61}, "mean_basin_volumes_Å3": {"Cs": 37.1, "Ce": 20.5, "P": 10.3, "S": 31.2}}, "ground_state": {"method": "r²SCAN+rVV10", "program": "our DFT code", "energy_above_hull_meV_per_atom": 3, "magnetic_order": "ferromagnetic", "kind_of_order_is_decided_in_this_method": false}, "notes_on_the_results": {"notes": ["The basins leave out 6% of the cell, where the density is under 0.001 electrons per bohr³.", "The remaining notes are on the crystal's structure and ground state.", "The magnetic order is undecided, since the lowest states are too close to rank with confidence.", "Beside the open 4f shell of trivalent Ce, the gap in r²SCAN+rVV10 usually opens at the 4f levels, and one of this size was typically a third of HSE06's in our tests."]}, "run_times": {"this_property": ["Our DFT code, r²SCAN+rVV10 single point with Bader charges (24 atoms, 72 k-points, spin-polarised): 16 min on 16 vCPUs (Intel Xeon)."]}}